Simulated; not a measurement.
{"material": "Pnma SrCaSn(100) on P4₂/mnm MgF₂(101)", "family": "junctions of semiconductors and insulators", "design": {"substrate": "MgF2", "film": "SrCaSn", "fit": 1}, "method": "One abrupt interface between two stoichiometric slabs in vacuum, at 0 K, with the film strained to the substrate. Each crystal was relaxed beforehand in r²SCAN+rVV10 in VASP. The learned potential PET-MAD ranked its faces and endings, and with D3 chose the arrangement, and but for a ferromagnet set the film's thinning and inner displacements and each slab's far face, which DFT holds as they are. r²SCAN+rVV10 in our DFT code (PAW, 480 eV, dipole correction) relaxed up to 6 Å on each side of the interface, and the same atoms of each slab alone, for up to three pairs of endings. The values are those of the pair with the highest work of separation less what its two cuts cost in the potential. Band edges are those of the unstrained bulk crystals in HSE06, plus any spin–orbit shift from r²SCAN in VASP, lined up by the atoms' potentials in each slab's middle, and followed to the interface along any field there.", "check_against_measurements": {"summary": "The valence offsets were compared with published measurements on 103 pairs, whatever face was measured, and the conduction offsets on 40, many of them derived from measured gaps. They were 0.91 and 0.93 eV off (root mean square). Half of the valence offsets were within 0.38 eV, but 19 missed by over 1 eV, and the worst by 3.9 eV. Sorted afterwards, those with a face that is said to be made neutral by a partly filled plane, or with a warning of a field, did no better than predicting no change, and those with a gap of over 6 eV were about 1.2 eV off. The work and the dipole are unchecked. About a fifth of the library was added after this comparison: most of its magnets, ordered alloys and semimetals, every crystal of over 24 atoms, and those with Pr, Nd or a noble gas.", "properties": {"valence offset": {"bar": "missed, with a mean error in a change of 0.92 eV, against a bar of 0.35 and 1.76 for predicting no change", "least_change_taken_as_resolved": "0.95 eV"}, "conduction offset": {"bar": "missed, with a mean error in a change of 0.70 eV, against a bar of 0.35 and 1.42 for predicting no change", "least_change_taken_as_resolved": "0.95 eV"}}}, "warnings": ["Nothing tests whether the two crystals would react, or whether this interface could be grown. Other faces, endings or oxygen contents can give very different values."], "substrate": {"formula": "MgF2", "space_group": "P4_2/mnm", "lattice_lengths_A": [4.586, 4.586, 3.027], "face": "(101)", "cells_in_the_ending": 1, "outer_planes_before_relaxing": "F₂, Mg₂ at 0.8 Å, F₂ at 1.5 Å, F₂ at 2.5 Å", "hse06_gap_eV": 9.63, "spin_orbit_coupling_included": false, "bare_ionisation_energy_eV": 10.65, "bare_electron_affinity_eV": 1.02}, "film": {"formula": "SrCaSn", "space_group": "Pnma", "lattice_lengths_A": [8.417, 5.141, 9.607], "face": "(100)", "cells_in_the_ending": 1, "outer_planes_before_relaxing": "Sr, Ca at 1.1 Å, Sn₂ at 1.9 Å, Ca at 2.8 Å", "hse06_gap_eV": 0.62, "spin_orbit_coupling_included": true, "bare_ionisation_energy_eV": 2.51, "bare_electron_affinity_eV": 1.89}, "fit": "2 cells of SrCaSn(100) on 4 of MgF₂(101), with [011] along [1-2-1], in 100.8 Å² and 264 atoms; the film is strained by +4.4% and −2.2% in the plane and −0.7% along its normal", "values": {"valence_offset_eV": 7.77, "conduction_offset_eV": -1.24, "work_of_separation_J_per_m2": 0.57, "shortest_distance_across_A": 2.31, "interface_dipole_eV": -0.38, "alignment": "straddling (type I), with the lower conduction edge in SrCaSn and the higher valence edge in SrCaSn"}, "standard_errors": {}, "definitions": {"valence_offset_eV": "The film's valence edge less the substrate's.", "conduction_offset_eV": "The film's conduction edge less the substrate's.", "work_of_separation_J_per_m2": "The energy to part the interface into two relaxed slabs, with the film still strained.", "shortest_distance_across_A": "The shortest distance between an atom of the substrate and one of the film.", "interface_dipole_eV": "How far joining raises the film's levels against the substrate's, from where a common vacuum level puts them."}, "search": ["the learned potential PET-MAD, with D3's dispersion, relaxed 32 placings, and has a work of separation of 0.71 J/m² for this one", "MgF₂ ends, before relaxing and in one cell of its face, in F₂, Mg₂ at 0.8 Å, F₂ at 1.5 Å, F₂ at 2.5 Å", "SrCaSn ends, before relaxing and in one cell of its face, in Sr, Ca at 1.1 Å, Sn₂ at 1.9 Å, Ca at 2.8 Å"], "other_endings": [], "bonding": "shortest distance across 2.31 Å (Ca–F, the film's atom first); contacts within 1.17 times their covalent radii and 0.7 Å of both atoms' shortest: Ca–F 2.0 per nm² at 2.31–2.32 Å, Sr–F 4.0 per nm² at 2.43–2.53 Å, Sr–Mg 1.0 per nm² at 3.09 Å", "structure": {"cell_A": [[9.173, 5.495, 0.0], [-9.173, 5.495, 0.0], [0.0, 0.0, 60.48]], "symbols": "F F Mg Mg F F F F Mg Mg F F F F Mg Mg F F F F Mg Mg F F F F Mg Mg F F F F Mg Mg F F F F Mg Mg F F F F Mg Mg F F F F Mg Mg F F F F Mg Mg F F F F Mg Mg F F F F Mg Mg F F F F Mg Mg F F F F Mg Mg F F F F Mg Mg F F F F Mg Mg F F F F Mg Mg F F F F Mg Mg F F F F Mg Mg F F F F Mg Mg F F F F Mg Mg F F F F Mg Mg F F F F Mg Mg F F F F Mg Mg F F F F Mg Mg F F F F Mg Mg F F F F Mg Mg F F F F Mg Mg F F F F Mg Mg F F F F Mg Mg F F F F Mg Mg F F F F Mg Mg F F Sr Ca Sn Sn Ca Sr Sr Ca Sn Sn Ca Sr Sr Ca Sn Sn Ca Sr Sr Ca Sn Sn Ca Sr Sr Ca Sn Sn Ca Sr Sr Ca Sn Sn Ca Sr Sr Ca Sn Sn Ca Sr Sr Ca Sn Sn Ca Sr Sr Ca Sn Sn Ca Sr Sr Ca Sn Sn Ca Sr Sr Ca Sn Sn Ca Sr Sr Ca Sn Sn Ca Sr", "substrate_atoms": 192, "positions_from_the_learned_potential_A": [[5.97, 5.0, 7.63], [-3.68, 7.75, 7.63], [-4.46, 6.22, 8.42], [-2.42, 8.97, 8.42], [-1.4, 7.33, 9.08], [-0.9, 10.08, 9.09], [-3.2, 8.84, 10.21], [-3.68, 6.09, 10.21], [4.57, 4.5, 10.92], [-2.27, 7.24, 10.92], [-1.4, 5.65, 11.68], [-0.9, 8.4, 11.68], [-3.2, 7.18, 12.69], [5.49, 4.43, 12.69], [4.59, 2.84, 13.46], [-2.29, 5.59, 13.46], [-1.39, 9.49, 14.22], [-0.9, 6.75, 14.22], [-3.2, 5.51, 15.22], [-3.68, 8.26, 15.22], [-4.59, 6.67, 15.99], [-2.29, 9.42, 15.99], [-1.39, 7.83, 16.75], [8.27, 5.08, 16.75], [5.97, 3.84, 17.75], [-3.68, 6.59, 17.75], [4.59, 5.0, 18.51], [-2.29, 7.75, 18.51], [-1.39, 6.16, 19.28], [-0.9, 8.91, 19.28], [-3.2, 7.67, 20.27], [5.49, 4.92, 20.27], [4.59, 3.33, 21.04], [-2.29, 6.08, 21.04], [-1.4, 9.97, 21.81], [-0.91, 7.24, 21.84], [-3.2, 6.02, 22.85], [-3.7, 8.73, 22.85], [-4.6, 7.14, 23.59], [6.82, 4.4, 23.51], [-1.35, 8.38, 24.32], [-0.99, 5.64, 24.41], [5.98, 4.31, 25.42], [-3.67, 7.07, 25.46], [-4.68, 5.45, 26.15], [-2.2, 8.24, 26.05], [-1.47, 6.75, 27.07], [-0.81, 9.45, 26.78], [1.38, 5.0, 7.63], [0.91, 2.26, 7.63], [0.13, 0.72, 8.42], [2.16, 3.47, 8.42], [-5.99, 7.33, 9.08], [3.69, 4.58, 9.09], [1.39, 3.35, 10.21], [0.9, 0.6, 10.21], [-0.02, 4.5, 10.92], [2.31, 1.75, 10.92], [-5.98, 5.65, 11.68], [3.69, 2.9, 11.68], [1.39, 1.68, 12.69], [0.9, 4.43, 12.69], [-0.0, 2.84, 13.46], [-6.88, 5.59, 13.46], [3.2, 4.0, 14.22], [-5.49, 6.75, 14.22], [-7.78, 5.51, 15.22], [0.9, 2.76, 15.22], [-0.0, 1.17, 15.99], [2.29, 3.92, 15.99], [3.2, 2.33, 16.75], [3.68, 5.08, 16.75], [1.39, 3.84, 17.75], [0.9, 1.1, 17.75], [0.0, 5.0, 18.51], [2.29, 2.25, 18.51], [-5.97, 6.16, 19.28], [3.68, 3.41, 19.28], [1.39, 2.18, 20.27], [0.9, 4.92, 20.27], [0.0, 3.33, 21.04], [-6.88, 6.08, 21.04], [3.23, 4.52, 21.87], [-5.52, 7.25, 21.85], [-7.77, 5.98, 22.85], [0.95, 3.28, 22.81], [0.04, 1.71, 23.48], [2.32, 4.44, 23.63], [3.23, 2.84, 24.39], [-5.46, 5.54, 24.35], [1.33, 4.32, 25.44], [0.91, 1.56, 25.29], [-0.07, 10.9, 25.76], [2.32, 2.65, 26.1], [-6.03, 6.62, 26.86], [3.39, 3.97, 27.05], [-7.79, 5.0, 7.63], [0.91, 7.75, 7.63], [0.13, 6.22, 8.42], [2.16, 8.97, 8.42], [3.19, 7.33, 9.08], [-5.48, 4.58, 9.09], [1.39, 8.84, 10.21], [0.9, 6.09, 10.21], [-0.02, 9.99, 10.92], [2.31, 7.24, 10.92], [3.19, 5.65, 11.68], [3.69, 8.4, 11.68], [1.39, 7.18, 12.69], [0.9, 9.92, 12.69], [0.0, 8.34, 13.46], [2.29, 5.59, 13.46], [-5.97, 4.0, 14.22], [3.68, 6.75, 14.22], [1.39, 5.51, 15.22], [0.9, 8.26, 15.22], [0.0, 6.67, 15.99], [2.29, 9.42, 15.99], [3.2, 7.83, 16.75], [-5.49, 5.08, 16.75], [1.39, 9.34, 17.75], [0.9, 6.59, 17.75], [0.0, 10.5, 18.51], [2.29, 7.75, 18.51], [3.2, 6.16, 19.28], [-5.49, 3.41, 19.28], [1.39, 7.67, 20.27], [0.9, 10.42, 20.27], [0.0, 8.83, 21.04], [2.29, 6.08, 21.04], [-5.95, 4.5, 21.82], [3.66, 7.26, 21.88], [1.41, 6.02, 22.89], [0.91, 8.75, 22.85], [0.0, 7.15, 23.57], [-6.83, 4.37, 23.55], [3.2, 8.27, 24.42], [3.72, 5.57, 24.49], [1.45, 9.82, 25.38], [0.82, 7.08, 25.5], [-0.16, 5.48, 26.17], [2.29, 8.17, 26.17], [3.27, 6.67, 26.97], [-5.5, 3.86, 26.92], [-3.21, 5.0, 7.63], [-3.68, 2.26, 7.63], [4.72, 6.22, 8.42], [-2.42, 3.47, 8.42], [-1.4, 1.84, 9.08], [-0.9, 4.58, 9.09], [-3.2, 3.35, 10.21], [5.49, 6.09, 10.21], [-4.61, 4.5, 10.92], [-2.27, 1.75, 10.92], [7.78, 5.65, 11.68], [-0.9, 2.9, 11.68], [5.97, 7.18, 12.69], [-3.68, 4.43, 12.69], [-4.59, 2.84, 13.46], [6.88, 5.59, 13.46], [-1.39, 4.0, 14.22], [-0.9, 1.25, 14.22], [5.97, 5.51, 15.22], [-3.68, 2.76, 15.22], [4.59, 6.67, 15.99], [-2.29, 3.92, 15.99], [-1.39, 2.33, 16.75], [-0.9, 5.08, 16.75], [-3.2, 3.84, 17.75], [5.49, 6.59, 17.75], [-4.59, 5.0, 18.51], [-2.29, 2.25, 18.51], [7.78, 6.16, 19.28], [-0.9, 3.41, 19.28], [-3.2, 2.18, 20.27], [-3.68, 4.92, 20.27], [-4.59, 3.33, 21.04], [6.88, 6.08, 21.04], [-1.38, 4.5, 21.87], [-0.91, 1.76, 21.81], [5.94, 6.01, 22.83], [-3.71, 3.26, 22.89], [4.59, 7.14, 23.63], [-2.33, 4.43, 23.6], [-1.33, 2.86, 24.31], [8.17, 5.65, 24.17], [-3.16, 4.29, 25.52], [5.59, 7.06, 25.64], [4.6, 5.38, 26.29], [-2.01, 2.67, 26.1], [-1.08, 1.12, 26.89], [-0.88, 3.93, 26.97], [-0.68, 4.26, 52.85], [1.21, 7.64, 52.13], [-2.04, 7.3, 51.61], [-6.63, 4.66, 50.95], [-3.56, 4.6, 50.39], [-0.68, 9.7, 49.36], [-0.1, 5.28, 48.98], [-6.45, 4.82, 47.82], [-3.32, 4.9, 47.18], [1.27, 7.64, 46.92], [-1.86, 7.56, 46.22], [-0.09, 10.78, 45.12], [-0.68, 4.2, 44.8], [1.09, 7.41, 43.69], [-2.04, 7.33, 42.99], [-6.62, 4.58, 42.74], [-3.5, 4.66, 42.04], [-0.68, 9.69, 40.93], [-0.09, 5.29, 40.62], [-6.44, 4.82, 39.51], [-3.32, 4.9, 38.82], [1.27, 7.64, 38.55], [-1.86, 7.56, 37.86], [-0.09, 10.78, 36.76], [-0.68, 4.2, 36.44], [1.09, 7.41, 35.33], [-2.04, 7.33, 34.63], [-6.62, 4.58, 34.37], [-3.49, 4.67, 33.69], [-0.68, 9.64, 32.54], [0.01, 5.24, 32.15], [-6.41, 4.91, 31.13], [-3.35, 4.86, 30.6], [1.28, 7.68, 30.02], [-1.77, 7.14, 29.33], [-0.27, 10.71, 28.85], [-5.27, 7.01, 52.85], [5.8, 4.89, 52.13], [2.55, 4.55, 51.61], [-2.05, 1.91, 50.95], [1.02, 1.86, 50.39], [3.9, 6.95, 49.36], [-4.69, 8.02, 48.98], [-1.86, 2.08, 47.82], [1.27, 2.15, 47.18], [5.86, 4.9, 46.92], [2.73, 4.81, 46.22], [4.5, 8.03, 45.12], [-5.27, 6.94, 44.8], [5.67, 4.66, 43.69], [2.55, 4.58, 42.99], [-2.04, 1.83, 42.74], [1.09, 1.92, 42.04], [3.9, 6.94, 40.93], [-4.68, 8.03, 40.62], [-1.86, 2.07, 39.51], [1.27, 2.15, 38.82], [5.86, 4.9, 38.55], [2.73, 4.81, 37.86], [4.5, 8.03, 36.76], [-5.27, 6.94, 36.44], [5.67, 4.66, 35.33], [2.55, 4.58, 34.63], [-2.04, 1.83, 34.37], [1.11, 1.9, 33.69], [3.89, 6.92, 32.52], [-4.64, 8.06, 32.06], [-1.8, 2.17, 31.15], [1.29, 2.17, 30.58], [5.82, 4.92, 29.85], [2.69, 4.62, 29.17], [4.42, 7.97, 28.77]], "relaxed_positions_A": [[5.97, 5.0, 7.63], [-3.68, 7.75, 7.63], [-4.46, 6.22, 8.42], [-2.42, 8.97, 8.42], [-1.4, 7.33, 9.08], [-0.9, 10.08, 9.09], [-3.2, 8.84, 10.21], [-3.68, 6.09, 10.21], [4.57, 4.5, 10.92], [-2.27, 7.24, 10.92], [-1.4, 5.65, 11.68], [-0.9, 8.4, 11.68], [-3.2, 7.18, 12.69], [5.49, 4.43, 12.69], [4.59, 2.84, 13.46], [-2.29, 5.59, 13.46], [-1.39, 9.49, 14.22], [-0.9, 6.75, 14.22], [-3.2, 5.51, 15.22], [-3.68, 8.26, 15.22], [-4.59, 6.67, 15.99], [-2.29, 9.42, 15.99], [-1.39, 7.83, 16.75], [8.27, 5.08, 16.75], [5.97, 3.84, 17.75], [-3.68, 6.59, 17.75], [4.59, 5.0, 18.51], [-2.29, 7.75, 18.51], [-1.39, 6.16, 19.28], [-0.9, 8.91, 19.28], [-3.2, 7.67, 20.27], [5.49, 4.92, 20.27], [4.59, 3.33, 21.04], [-2.29, 6.08, 21.04], [-1.43, 9.96, 21.77], [-0.89, 7.23, 21.8], [-3.2, 6.02, 22.81], [-3.71, 8.73, 22.81], [-4.6, 7.15, 23.61], [6.82, 4.41, 23.52], [-1.38, 8.36, 24.28], [-0.96, 5.63, 24.38], [5.97, 4.32, 25.35], [-3.65, 7.08, 25.4], [-4.64, 5.45, 26.17], [-2.22, 8.27, 26.05], [-1.48, 6.77, 27.0], [-0.82, 9.47, 26.71], [1.38, 5.0, 7.63], [0.91, 2.26, 7.63], [0.13, 0.72, 8.42], [2.16, 3.47, 8.42], [-5.99, 7.33, 9.08], [3.69, 4.58, 9.09], [1.39, 3.35, 10.21], [0.9, 0.6, 10.21], [-0.02, 4.5, 10.92], [2.31, 1.75, 10.92], [-5.98, 5.65, 11.68], [3.69, 2.9, 11.68], [1.39, 1.68, 12.69], [0.9, 4.43, 12.69], [0.0, 2.84, 13.46], [-6.88, 5.59, 13.46], [3.2, 4.0, 14.22], [-5.49, 6.75, 14.22], [-7.78, 5.51, 15.22], [0.9, 2.76, 15.22], [0.0, 1.17, 15.99], [2.29, 3.92, 15.99], [3.2, 2.33, 16.75], [3.68, 5.08, 16.75], [1.39, 3.84, 17.75], [0.9, 1.1, 17.75], [0.0, 5.0, 18.51], [2.29, 2.25, 18.51], [-5.97, 6.16, 19.28], [3.68, 3.41, 19.28], [1.39, 2.18, 20.27], [0.9, 4.92, 20.27], [0.0, 3.33, 21.04], [-6.88, 6.08, 21.04], [3.21, 4.51, 21.83], [-5.49, 7.24, 21.82], [-7.75, 5.98, 22.81], [0.95, 3.29, 22.78], [0.04, 1.72, 23.49], [2.31, 4.44, 23.64], [3.2, 2.84, 24.38], [-5.42, 5.51, 24.32], [1.32, 4.35, 25.38], [0.92, 1.58, 25.24], [-0.03, 10.93, 25.76], [2.29, 2.67, 26.14], [-5.99, 6.63, 26.75], [3.35, 4.03, 27.01], [-7.79, 5.0, 7.63], [0.91, 7.75, 7.63], [0.13, 6.22, 8.42], [2.16, 8.97, 8.42], [3.19, 7.33, 9.08], [-5.48, 4.58, 9.09], [1.39, 8.84, 10.21], [0.9, 6.09, 10.21], [-0.02, 9.99, 10.92], [2.31, 7.24, 10.92], [3.19, 5.65, 11.68], [3.69, 8.4, 11.68], [1.39, 7.18, 12.69], [0.9, 9.92, 12.69], [0.0, 8.34, 13.46], [2.29, 5.59, 13.46], [-5.97, 4.0, 14.22], [3.68, 6.75, 14.22], [1.39, 5.51, 15.22], [0.9, 8.26, 15.22], [0.0, 6.67, 15.99], [2.29, 9.42, 15.99], [3.2, 7.83, 16.75], [-5.49, 5.08, 16.75], [1.39, 9.34, 17.75], [0.9, 6.59, 17.75], [0.0, 10.5, 18.51], [2.29, 7.75, 18.51], [3.2, 6.16, 19.28], [-5.49, 3.41, 19.28], [1.39, 7.67, 20.27], [0.9, 10.42, 20.27], [0.0, 8.83, 21.04], [2.29, 6.08, 21.04], [-5.97, 4.48, 21.79], [3.68, 7.24, 21.84], [1.41, 6.01, 22.84], [0.91, 8.76, 22.81], [0.01, 7.16, 23.58], [-6.81, 4.36, 23.57], [3.16, 8.25, 24.39], [3.74, 5.55, 24.44], [1.45, 9.82, 25.34], [0.83, 7.09, 25.42], [-0.13, 5.51, 26.18], [2.25, 8.18, 26.22], [3.31, 6.7, 26.92], [-5.47, 3.84, 26.84], [-3.21, 5.0, 7.63], [-3.68, 2.26, 7.63], [4.72, 6.22, 8.42], [-2.42, 3.47, 8.42], [-1.4, 1.84, 9.08], [-0.9, 4.58, 9.09], [-3.2, 3.35, 10.21], [5.49, 6.09, 10.21], [-4.61, 4.5, 10.92], [-2.27, 1.75, 10.92], [7.78, 5.65, 11.68], [-0.9, 2.9, 11.68], [5.97, 7.18, 12.69], [-3.68, 4.43, 12.69], [-4.59, 2.84, 13.46], [6.88, 5.59, 13.46], [-1.39, 4.0, 14.22], [-0.9, 1.25, 14.22], [5.97, 5.51, 15.22], [-3.68, 2.76, 15.22], [4.59, 6.67, 15.99], [-2.29, 3.92, 15.99], [-1.39, 2.33, 16.75], [-0.9, 5.08, 16.75], [-3.2, 3.84, 17.75], [5.49, 6.59, 17.75], [-4.59, 5.0, 18.51], [-2.29, 2.25, 18.51], [7.78, 6.16, 19.28], [-0.9, 3.41, 19.28], [-3.2, 2.18, 20.27], [-3.68, 4.92, 20.27], [-4.59, 3.33, 21.04], [6.88, 6.08, 21.04], [-1.4, 4.48, 21.83], [-0.89, 1.74, 21.76], [5.95, 6.02, 22.8], [-3.71, 3.26, 22.85], [4.6, 7.15, 23.68], [-2.33, 4.43, 23.62], [-1.36, 2.83, 24.28], [8.23, 5.61, 24.13], [-3.16, 4.3, 25.45], [5.59, 7.06, 25.5], [4.61, 5.39, 26.3], [-2.05, 2.68, 26.12], [-1.1, 1.13, 26.82], [-0.87, 3.94, 26.88], [-0.74, 4.3, 52.76], [1.15, 7.68, 52.04], [-2.1, 7.34, 51.52], [-6.69, 4.7, 50.86], [-3.62, 4.64, 50.3], [-0.75, 9.74, 49.27], [-0.16, 5.32, 48.9], [-6.51, 4.86, 47.73], [-3.38, 4.94, 47.09], [1.21, 7.68, 46.83], [-1.92, 7.6, 46.13], [-0.15, 10.82, 45.03], [-0.74, 4.24, 44.71], [1.03, 7.45, 43.61], [-2.1, 7.37, 42.91], [-6.68, 4.62, 42.65], [-3.56, 4.7, 41.95], [-0.75, 9.73, 40.85], [-0.15, 5.33, 40.53], [-6.5, 4.86, 39.42], [-3.38, 4.94, 38.73], [1.21, 7.68, 38.47], [-1.92, 7.6, 37.77], [-0.15, 10.82, 36.67], [-0.74, 4.24, 36.35], [1.03, 7.45, 35.24], [-2.1, 7.37, 34.54], [-6.68, 4.62, 34.29], [-3.55, 4.72, 33.61], [-0.73, 9.7, 32.53], [-0.05, 5.29, 32.08], [-6.48, 4.96, 31.04], [-3.39, 4.89, 30.5], [1.22, 7.72, 29.88], [-1.85, 7.17, 29.24], [-0.39, 10.73, 28.82], [-5.33, 7.05, 52.76], [5.74, 4.93, 52.04], [2.48, 4.59, 51.52], [-2.11, 1.95, 50.86], [0.96, 1.9, 50.3], [3.84, 6.99, 49.27], [-4.75, 8.06, 48.9], [-1.92, 2.12, 47.73], [1.21, 2.19, 47.09], [5.79, 4.94, 46.83], [2.67, 4.85, 46.13], [4.44, 8.07, 45.03], [-5.33, 6.98, 44.71], [5.61, 4.7, 43.61], [2.49, 4.62, 42.91], [-2.1, 1.87, 42.65], [1.03, 1.96, 41.95], [3.84, 6.98, 40.85], [-4.74, 8.07, 40.53], [-1.92, 2.11, 39.42], [1.21, 2.19, 38.73], [5.79, 4.94, 38.47], [2.67, 4.85, 37.77], [4.44, 8.07, 36.67], [-5.33, 6.98, 36.35], [5.61, 4.7, 35.24], [2.49, 4.62, 34.54], [-2.1, 1.87, 34.29], [1.05, 1.95, 33.59], [3.84, 6.99, 32.51], [-4.71, 8.08, 32.01], [-1.86, 2.21, 31.09], [1.22, 2.2, 30.45], [5.74, 4.96, 29.81], [2.63, 4.66, 29.13], [4.35, 8.0, 28.77]], "largest_force_eV_per_A": 0.063}, "run_times": ["structure search with the learned potential PET-MAD and D3 (264 atoms): 420 s on 16 vCPUs (AMD EPYC).", "r²SCAN+rVV10 potentials and edges of a bulk crystal in our DFT code, 2 runs (6 to 12 atoms): 3 to 11 s each on 16 vCPUs (AMD EPYC).", "HSE06 band edges of a bulk crystal in our DFT code, 2 runs (6 to 12 atoms): 5 to 14 s each on 16 vCPUs (AMD EPYC, Intel Xeon).", "r²SCAN+rVV10 relaxation of a slab in our DFT code, 3 runs (72 to 264 atoms): 68 to 2,069 s each on 16 vCPUs (AMD EPYC).", "r²SCAN+rVV10 single point of a slab in our DFT code, 3 runs (72 to 264 atoms): 37 to 285 s each on 16 vCPUs (AMD EPYC, Intel Xeon)."]}